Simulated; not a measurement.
{"property": "segregation of a dopant, solute or vacancy to a planar fault", "host": "RhAl", "host_structure": "B2", "fault": "antiphase boundary on (1 1 0), with a shift of 1/2[1 -1 1]", "guest": "Ge on a site of Al", "series": ["Guests on sites of Al at the antiphase boundary on (1 1 0), with a shift of 1/2[1 -1 1] in B2 RhAl"], "definition": "A segregation energy is that of the cell with the guest at a site, less that with it at the reference, 11.6 Å from the fault's middle. A negative one means that the fault binds the guest. As the clean fault relaxed, its two sides moved 0.8 Å sideways from the ideal structure's.", "method": "r²SCAN, with plane waves and PAW, in a fixed periodic cell of 132 sites, in which the faults lie 23 Å apart and the guest 8.4 Å from its images. The learned potential PET-MAD, which knows no charge, relaxed 15 starts, with the guest or its neighbours pushed off each site. r²SCAN relaxed every atom, from each ideal site, keeping each start's symmetry. The plane waves faded out smoothly about a cutoff of 450 eV, with Gaussian smearing of 0.2 eV, and energies are taken to zero width. It was relaxed on 3×3×1 k-points, and its energy is on 9×8×2. The DFT code's search for lower electronic states ran on each final structure, on the coarser mesh, and included magnetic ones. PBEsol and RPBE repeated the main sites as single points on r²SCAN's structures, at 360 and 360 eV. The structures were scaled by 0.998 for PBEsol and 1.014 for RPBE, which brings the pure host to that functional's own volume. There is no spin–orbit coupling, and no vibration or temperature. Neighbours are listed out to 3.15 Å, or to 1.22 times the nearest one's distance if that is more.", "known_errors": "These segregation energies haven't been checked against measurements. Wider or longer cells, or denser k-meshes, moved the energies of ten substitutional solutes in nonmagnetic elemental metals by 0.005 eV (5%) on average, and at most by 0.02. Larger cells weren't tried in compounds. A search with three times the starts and no symmetry changed one of 13 cases drawn at random, none of them an interstitial, by over 0.01 eV. That was Ni in TiN, by 0.06, which can leave its site in several directions. A metal's expansion is an estimate, corrected by the finer mesh's stress and a guessed stiffness, and can differ by 0.05 Å from its relaxed structure's.", "segregation_energy_on_the_site_nearest_the_fault's_middle_eV": {"r2SCAN": -0.96, "PBEsol": -0.893, "RPBE": -0.864}, "agreement": "The methods agree on the sign. They span 0.096, or 11% of their mean size.", "sites": [{"height_ang": 1.07, "segregation_energy_eV": {"r2SCAN": -0.96, "PBEsol": -0.893, "RPBE": -0.864}, "r2SCAN": {"without_the_guest": {"neighbours_ang": "1 Rh at 2.560, 2 Rh at 2.568, 2 Rh at 2.594, 2 Rh at 2.648, 2 Al at 2.847, 1 Al at 2.946, 2 Al at 2.979, 1 Al at 3.026", "bader_charge_e": 2.0}, "neighbours_ang": "1 Rh at 2.517, 2 Rh at 2.540, 2 Rh at 2.572, 2 Rh at 2.674, 2 Al at 2.849, 1 Al at 3.006, 2 Al at 3.013, 1 Al at 3.090", "move_off_the_site_ang": 0.04, "bader_charge_e": 0.25, "segregation_on_the_coarser_mesh_eV": -0.962}}, {"height_ang": 3.18, "segregation_energy_eV": {"r2SCAN": -0.455, "PBEsol": -0.427, "RPBE": -0.398}, "r2SCAN": {"without_the_guest": {"neighbours_ang": "2 Rh at 2.518, 4 Rh at 2.580, 2 Rh at 2.621, 1 Al at 2.946, 2 Al at 2.979, 1 Al at 2.987, 1 Al at 3.003, 1 Al at 3.026", "bader_charge_e": 2.14}, "neighbours_ang": "2 Rh at 2.483, 2 Rh at 2.561, 2 Rh at 2.566, 2 Rh at 2.618, 1 Al at 2.980, 2 Al at 3.013, 1 Al at 3.034, 1 Al at 3.049, 1 Al at 3.054", "move_off_the_site_ang": 0.02, "bader_charge_e": 0.4, "segregation_on_the_coarser_mesh_eV": -0.459}}, {"height_ang": 5.31, "segregation_energy_eV": {"r2SCAN": -0.194}, "r2SCAN": {"without_the_guest": {"neighbours_ang": "2 Rh at 2.539, 4 Rh at 2.580, 2 Rh at 2.595, 3 Al at 2.979, 2 Al at 2.986, 1 Al at 3.003", "bader_charge_e": 2.15}, "neighbours_ang": "2 Rh at 2.513, 4 Rh at 2.563, 2 Rh at 2.579, 2 Al at 3.012, 1 Al at 3.017, 2 Al at 3.022, 1 Al at 3.042", "move_off_the_site_ang": 0.01, "bader_charge_e": 0.4, "segregation_on_the_coarser_mesh_eV": -0.205}}, {"height_ang": 9.53, "segregation_energy_eV": {"r2SCAN": -0.015}, "r2SCAN": {"without_the_guest": {"neighbours_ang": "2 Rh at 2.570, 6 Rh at 2.580, 5 Al at 2.979, 1 Al at 2.984", "bader_charge_e": 2.15}, "neighbours_ang": "2 Rh at 2.551, 6 Rh at 2.562, 4 Al at 3.013, 2 Al at 3.018", "move_off_the_site_ang": 0.0, "bader_charge_e": 0.39, "segregation_on_the_coarser_mesh_eV": -0.018}}, {"height_ang": 11.64, "role": "the reference", "stands_at_eV": 0.0, "r2SCAN": {"without_the_guest": {"neighbours_ang": "8 Rh at 2.579, 6 Al at 2.979", "bader_charge_e": 2.15}, "neighbours_ang": "8 Rh at 2.560, 4 Al at 3.013, 2 Al at 3.016", "move_off_the_site_ang": 0.0, "bader_charge_e": 0.38}}], "relaxation_volume_at_the_reference_from_the_cell's_pressure_r2SCAN_ang3": 1.3, "clean_fault_r2SCAN": {"energy_mJ_per_m2": 744, "expansion_along_the_normal_ang": 0.2, "volume_for_each_site_ang3": 13.33}, "perfect_crystal_r2SCAN": {"space_group": "Pm-3m (221)", "unstrained_cell_to_which_the_indices_refer": {"a_ang": 2.979, "b_ang": 2.979, "c_ang": 2.979, "alpha": 90.0, "beta": 90.0, "gamma": 90.0}, "bulk_modulus_at_fixed_shape_and_sites_GPa": 213}, "structures_r2SCAN": {"about": "The atoms are those nearest the guest, in Å from it, with z along the fault's normal.", "cell_ang": [[0.0, 8.425, 0.0], [-8.936, 0.0, 0.0], [-1.489, 0.828, 23.366]], "at_a_height_of_1.07_ang": ["Ge 0.000 0.000 0.000", "Rh -0.001 1.106 -2.261", "Rh 1.471 -2.064 0.135", "Rh -1.477 -2.065 0.135", "Rh 1.472 2.104 0.136", "Rh -1.478 2.103 0.137", "Rh 1.480 -0.061 2.225", "Rh -1.481 -0.061 2.225", "Al 1.504 -0.993 -2.204", "Al -1.512 -0.993 -2.204", "Al -0.002 2.064 2.185", "Al 3.012 -0.002 0.037", "Al -3.013 -0.002 0.036", "Al -0.002 -2.183 2.187", "Rh -0.001 -3.103 -2.259", "Rh 2.977 1.103 -2.264", "Rh -2.980 1.103 -2.264", "Al 1.489 3.228 -2.178", "Al -1.497 3.228 -2.178", "Al 2.978 2.047 2.159", "Al -2.981 2.047 2.159", "Al -0.001 4.214 0.041", "Al 2.980 -2.164 2.160", "Al -2.983 -2.164 2.160", "Al -0.001 -0.070 4.290", "Rh -0.004 -0.932 -4.365", "Al 1.489 1.174 -4.298", "Al -1.494 1.174 -4.298"], "at_the_reference": ["Ge 0.000 0.000 0.000", "Rh -1.479 0.000 2.088", "Rh 1.479 0.000 -2.088", "Rh 1.478 0.000 2.088", "Rh -1.478 0.000 -2.088", "Rh 1.479 -2.091 0.000", "Rh -1.479 2.091 0.000", "Rh 1.479 2.091 0.000", "Rh -1.479 -2.091 0.000", "Al 3.011 0.000 0.000", "Al -3.011 0.000 0.000", "Al 0.000 -2.130 -2.133", "Al 0.000 2.130 2.133", "Al 0.000 -2.131 2.134", "Al 0.000 2.131 -2.134", "Al 0.000 4.213 0.000", "Al 2.981 -2.107 2.110", "Al 2.981 -2.106 -2.110", "Al 2.981 2.106 2.110", "Al -2.981 -2.106 -2.110", "Al -2.981 2.106 2.110", "Al -2.981 2.107 -2.110", "Al 2.981 2.107 -2.110", "Al -2.981 -2.107 2.110", "Al 0.000 -0.002 4.223", "Al 0.000 0.002 -4.223"]}, "run_times": ["r²SCAN relaxation of the perfect crystal, in the DFT code (2 atoms): 13 s on 8 vCPUs (AMD EPYC).", "a search of a boundary's structures on the learned potential PET-MAD (22 atoms): 45 s on 16 vCPUs (AMD EPYC).", "r²SCAN relaxation of a fault, with single points of it and of the perfect crystal, in the DFT code (22 atoms): 514 s on 16 vCPUs (AMD EPYC).", "a search of a guest's sites and forms on the learned potential PET-MAD (132 atoms): 74 s on 16 vCPUs (Intel Xeon).", "r²SCAN runs of the wide cell without a guest, in the DFT code, 2 runs (132 atoms): 208 to 329 s each on 16 vCPUs (AMD EPYC).", "r²SCAN relaxation and single point of a guest at one site, in the DFT code, 5 runs (132 atoms): 1,121 to 1,856 s each on 16 vCPUs (Intel Xeon, Intel Xeon 6975P-C).", "PBEsol search for the perfect crystal's volume, in the DFT code (2 atoms): 5 s on 8 vCPUs (AMD EPYC).", "PBEsol single points on r²SCAN's structures, in the DFT code, 3 runs (132 atoms): 417 to 1,301 s each on 16 vCPUs (Intel Xeon, Intel Xeon 6975P-C, Intel Xeon Platinum 8488C).", "RPBE search for the perfect crystal's volume, in the DFT code (2 atoms): 7 s on 8 vCPUs (AMD EPYC).", "RPBE single points on r²SCAN's structures, in the DFT code, 3 runs (132 atoms): 414 to 796 s each on 16 vCPUs (AMD EPYC 9755, Intel Xeon 6975P-C)."]}